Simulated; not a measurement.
{"formula": "ZrCrSi", "space_group": "P4/nmm", "property": "Bader charges", "method": {"name": "r²SCAN, with Bader's analysis of the density", "program": "our DFT code", "known_error": "In our tests on over 100 crystals, our DFT code's and VASP's mean charges of an element differed by 0.01 e in the median, and by about 0.3 e at most, in perchlorates, where our DFT code's match a calculation with all the electrons."}, "notes": ["A Bader charge is not an oxidation state: in a salt it's usually smaller, and in an alloy it also counts how the atoms share the space.", "Our own script averages the atoms' charges, and gives any maximum of the density on a bond between two like atoms of a non-metal or metalloid to those atoms.", "Electrons between the atoms, as in an electride, count as an atom's unless the density has a maximum there.", "The remaining notes are on the crystal's structure and ground state.", "r²SCAN can give a metal moments that are too large, or that the real one lacks, and can choose the wrong order.", "r²SCAN's large moments on Cr made several metals' volumes over 5% too large in our tests."], "structure": {"origin_choice": 2, "cell": {"a": 3.753, "c": 7.061}, "sites": [["Zr", "2c", 0.25, 0.25, 0.3541], ["Cr", "2a", 0.75, 0.25, 0], ["Si", "2c", 0.25, 0.25, 0.7515]], "relaxed_in": "r²SCAN", "starting_structure": "a guess, made by putting other elements into another crystal's structure, and relaxing or resizing it with learned potentials"}, "values": {"mean_charges_e": {"Zr": 1.37, "Cr": 0.36, "Si": -1.73}, "mean_basin_volumes_Å3": {"Zr": 15.3, "Cr": 12.8, "Si": 21.7}}, "ground_state": {"method": "r²SCAN", "program": "our DFT code", "energy_above_hull_meV_per_atom": 0, "magnetic_order": "antiferromagnetic"}, "run_times": {"this_property": ["Our DFT code, r²SCAN single point with Bader charges (12 atoms, 484 k-points, spin-polarised): 12 s on 16 vCPUs (Intel Xeon)."]}}